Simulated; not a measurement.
{"material": "Fm-3m Ir(111) on Pnma Sr₃SiO(100)", "family": "metals on semiconductors and insulators", "design": {"substrate": "Sr3SiO", "film": "Ir", "fit": 1}, "method": "One abrupt interface between two stoichiometric slabs in vacuum, at 0 K, with the film strained to the substrate. Indices are on the axes of each space group's standard setting. Each crystal was relaxed beforehand in r²SCAN+rVV10 in VASP. The learned potential PET-MAD ranked its faces and endings, and with D3 chose the arrangement, and but for magnetic metals and some other magnets set the film's thinning and inner displacements and each slab's far face, which DFT holds as they are. r²SCAN+rVV10 in our DFT code (PAW, 480 eV, dipole correction) relaxed up to 6 Å on each side of the interface, and the same atoms of each slab alone, for up to three pairs of endings. The values are those of the pair with the highest work of separation less the cost of its two cuts, which is the potential's less what the bare slabs gain in DFT. Band edges are those of the unstrained bulk crystals in HSE06, plus any spin–orbit shift from r²SCAN in VASP, lined up by the atoms' potentials in each slab's middle, and followed to the interface along any field there.", "check_against_measurements": {"summary": "The barriers were compared with published measurements on 249 pairs, whatever face was measured and with a pair's two barriers related by its measured gap, and were 0.45 eV off for electrons and 0.53 for holes (root mean square), with the largest misses on wide gaps. Their differences between two substrates under one metal beat predicting none, though for electrons only narrowly without the gaps of over 5 eV, but those between two metals on one substrate didn't: they were 0.44 eV off against 0.38, though 70% of those measured at 0.2 eV or more had the right sign. The works were compared with those of 62 pairs, mostly from liquid drops on ceramics or glass and then raised by 28% (the median by which the solid metals' calculated surface energies exceed their liquids' measured surface tensions), and were 0.76 J/m² too high on average, most of all on nitrides, SiC and diamond, and their differences were worse than predicting none (1.04 against 0.54 J/m²). The dipole is unchecked. Where two metals' barriers were calculated to differ by 0.65 eV or more, the measured difference was typically a third of that, so a ranking of metals is the calculation's, and may not hold in real contacts. The 25 electron barriers that were calculated at 0.6 eV or less, with 1.5 eV or more for holes, were 0.5 eV too low on average. About a fifth of the library was added after this comparison: most of its magnets, ordered alloys and semimetals, every crystal of over 24 atoms, and those with Pr, Nd or a noble gas. Eleven electron barriers with those metals, seven of them Cr's, were then 0.77 eV off, or 0.43 without Cr on BN, which was 2.2 eV too low. Three more were stopped unfinished.", "properties": {"electron barrier": {"bar": "missed, with an error in a change of substrate of 0.63 eV, against a bar of 0.40 and 1.31 for predicting no change", "least_change_taken_as_resolved": "0.65 eV"}, "hole barrier": {"bar": "missed, with an error in a change of substrate of 0.80 eV, against a bar of 0.40 and 1.71 for predicting no change", "least_change_taken_as_resolved": "0.8 eV"}}, "failed": {"a barrier's change between two metals on one substrate": "an error of 0.44 eV, against a bar of 0.40 and 0.38 for predicting no change", "work of separation": "an error in a change of 1.04 J/m², against a bar of 0.45 and 0.54 for predicting no change"}}, "known_limit": "Against measurements of liquid metals on crystals with a gap, this method's works of separation did worse than predicting no change. They are those of ideal, clean faces, and can be many times the measured ones, above all on diamond, SiC and nitrides.", "warnings": ["Nothing tests how far the two crystals would react in time, or whether this interface could be grown. Other faces, endings or oxygen contents can give very different values."], "caution": "Some of these results are doubtful; see the notes after them.", "substrate": {"formula": "Sr3SiO", "space_group": "Pnma", "lattice_lengths_A": [7.107, 10.057, 7.12], "face": "(100)", "cells_in_the_ending": 1, "outer_planes_before_relaxing": "Sr₂, Sr₂Si₂O₂ at 1.6 Å", "on_the_relaxed_bare_face": "each element's outermost atom lies at a depth of 0.0 Å for Sr, 1.3 Å for O and 1.5 Å for Si", "hse06_gap_eV": 0.68, "r2scan_rvv10_gap_without_spin_orbit_coupling_eV": 0.47, "spin_orbit_coupling_included": true, "bare_ionisation_energy_eV": 2.05, "bare_electron_affinity_eV": 1.37}, "film": {"formula": "Ir", "space_group": "Fm-3m", "lattice_lengths_A": [3.833, 3.833, 3.833], "face": "(111)", "cells_in_the_ending": 1, "outer_planes_before_relaxing": "Ir, Ir at 2.2 Å", "note": "The lattice lengths are the unstrained crystal's, and the bare levels the strained film's.", "bare_work_function_eV": 5.61}, "fit": "11 cells of Ir(111) on 1 of Sr₃SiO(100), with [2-31] along [001], in 71.6 Å² and 136 atoms; the film is strained by +4.4% and −2.0% in the plane and −0.5% along its normal", "values": {"electron_barrier_eV": 0.74, "hole_barrier_eV": -0.06, "work_of_separation_J_per_m2": 2.28, "shortest_distance_across_A": 2.38, "interface_dipole_eV": 3.5}, "standard_errors": {"electron_barrier_eV": 0.2, "hole_barrier_eV": 0.2, "interface_dipole_eV": 0.2}, "definitions": {"electron_barrier_eV": "The substrate's conduction edge less the Fermi level.", "hole_barrier_eV": "The Fermi level less the substrate's valence edge.", "work_of_separation_J_per_m2": "The energy to part the interface into two relaxed slabs, with the film still strained.", "shortest_distance_across_A": "The shortest distance between an atom of the substrate and one of the film.", "interface_dipole_eV": "How far joining raises the film's levels against the substrate's, from where a common vacuum level puts them.", "standard_errors": "Rough allowances for tied endings, a field in a slab, charge in r²SCAN's bands or a semimetal's gap on the k-mesh. They aren't statistical, and leave out the method's own error."}, "search": ["the learned potential PET-MAD, with D3's dispersion, relaxed 32 placings, and has a work of separation of 2.23 J/m² for this one", "Sr₃SiO ends, before relaxing and in one cell of its face, in Sr₂, Sr₂Si₂O₂ at 1.6 Å"], "other_endings": [], "bonding": "shortest distance across 2.38 Å (Ir–Si, the film's atom first); contacts within 1.17 times their covalent radii and 0.7 Å of both atoms' shortest: Ir–Si 4.2 per nm² at 2.38–2.40 Å, Ir–Sr 12.6 per nm² at 2.91–3.75 Å", "structure": {"cell_A": [[7.12, 0.0, 0.0], [0.0, 10.057, 0.0], [0.0, 0.0, 51.2]], "symbols": "Sr Sr Si Sr O O Sr Si Sr Sr Sr Sr Si Sr O O Sr Si Sr Sr Sr Sr Si Sr O O Sr Si Sr Sr Sr Sr Si Sr O O Sr Si Sr Sr Sr Sr Si Sr O O Sr Si Sr Sr Sr Sr Si Sr O O Sr Si Sr Sr Sr Sr Si Sr O O Sr Si Sr Sr Ir Ir Ir Ir Ir Ir Ir Ir Ir Ir Ir Ir Ir Ir Ir Ir Ir Ir Ir Ir Ir Ir Ir Ir Ir Ir Ir Ir Ir Ir Ir Ir Ir Ir Ir Ir Ir Ir Ir Ir Ir Ir Ir Ir Ir Ir Ir Ir Ir Ir Ir Ir Ir Ir Ir Ir Ir Ir Ir Ir Ir Ir Ir Ir Ir Ir", "substrate_atoms": 70, "positions_from_the_learned_potential_A": [[1.29, 0.06, 6.83], [1.29, 4.97, 6.83], [0.22, 7.54, 8.26], [3.93, 2.52, 7.9], [3.38, 0.05, 8.12], [3.38, 4.97, 8.12], [3.5, 7.54, 8.14], [0.12, 2.51, 8.37], [5.57, 9.89, 9.57], [5.58, 5.19, 9.57], [2.04, 0.25, 10.18], [2.04, 4.78, 10.18], [3.63, 7.54, 11.53], [6.74, 2.51, 11.66], [7.11, 0.01, 11.68], [7.11, 5.01, 11.68], [0.33, 7.54, 11.65], [3.57, 2.52, 11.84], [5.16, 9.77, 13.25], [5.16, 5.32, 13.25], [1.6, 0.29, 13.61], [1.6, 4.74, 13.61], [7.1, 7.54, 15.09], [3.96, 2.51, 15.16], [3.56, 0.0, 15.21], [3.56, 5.03, 15.21], [3.16, 7.54, 15.25], [0.02, 2.51, 15.32], [5.52, 9.77, 16.81], [5.52, 5.32, 16.81], [1.96, 0.29, 17.16], [1.96, 4.74, 17.16], [3.58, 7.54, 18.64], [6.72, 2.51, 18.72], [0.0, 0.0, 18.76], [0.0, 5.03, 18.76], [0.4, 7.54, 18.8], [3.54, 2.51, 18.88], [5.16, 9.77, 20.36], [5.16, 5.32, 20.36], [1.6, 0.29, 20.71], [1.6, 4.74, 20.71], [7.1, 7.54, 22.2], [3.96, 2.51, 22.27], [3.56, 0.0, 22.31], [3.56, 5.03, 22.31], [3.16, 7.54, 22.36], [0.02, 2.51, 22.43], [5.52, 9.77, 23.91], [5.52, 5.32, 23.91], [1.96, 0.29, 24.27], [1.96, 4.74, 24.27], [3.58, 7.54, 25.54], [6.76, 2.53, 25.73], [0.01, 0.04, 25.88], [7.11, 5.0, 25.87], [0.43, 7.53, 25.86], [3.53, 2.5, 25.93], [5.03, 9.65, 27.45], [5.07, 5.37, 27.42], [1.72, 0.22, 27.9], [1.79, 4.95, 28.14], [7.09, 7.58, 28.95], [3.46, 2.51, 30.51], [3.65, 0.09, 29.47], [3.82, 4.71, 29.39], [2.53, 8.19, 30.72], [0.29, 2.53, 31.58], [5.82, 9.75, 30.81], [5.66, 5.46, 30.82], [0.43, 2.47, 44.37], [1.48, 1.26, 42.23], [7.06, 0.96, 40.04], [0.36, 2.49, 37.8], [1.41, 1.3, 35.61], [7.0, 0.97, 33.38], [2.37, 4.3, 44.37], [3.42, 3.09, 42.23], [1.89, 2.79, 40.04], [2.3, 4.3, 37.81], [3.37, 3.11, 35.65], [1.87, 2.79, 33.34], [4.96, 3.38, 44.37], [6.01, 2.17, 42.23], [4.48, 1.88, 40.04], [4.91, 3.4, 37.83], [5.96, 2.19, 35.62], [4.39, 1.89, 33.48], [1.72, 7.04, 44.37], [2.78, 5.83, 42.23], [1.24, 5.53, 40.04], [1.66, 7.06, 37.82], [2.71, 5.82, 35.66], [1.16, 5.61, 33.48], [4.31, 6.12, 44.37], [5.37, 4.92, 42.23], [3.83, 4.62, 40.04], [4.23, 6.15, 37.84], [5.3, 4.93, 35.65], [3.76, 4.64, 33.48], [6.9, 5.21, 44.37], [0.83, 4.0, 42.23], [6.42, 3.71, 40.04], [6.84, 5.22, 37.81], [0.77, 4.0, 35.59], [6.35, 3.72, 33.34], [1.08, 9.78, 44.37], [2.13, 8.57, 42.23], [0.59, 8.28, 40.04], [1.01, 9.81, 37.82], [2.06, 8.6, 35.64], [0.52, 8.29, 33.47], [3.67, 8.87, 44.37], [4.72, 7.66, 42.23], [3.18, 7.36, 40.04], [3.58, 8.9, 37.83], [4.64, 7.68, 35.72], [3.14, 7.34, 33.51], [6.26, 7.95, 44.37], [0.19, 6.74, 42.23], [5.77, 6.45, 40.04], [6.19, 7.96, 37.83], [0.14, 6.76, 35.66], [5.68, 6.52, 33.55], [3.02, 1.55, 44.37], [4.07, 0.34, 42.23], [2.53, 0.05, 40.04], [2.94, 1.59, 37.82], [4.0, 0.38, 35.65], [2.5, 0.04, 33.45], [5.61, 0.64, 44.37], [6.66, 9.49, 42.23], [5.12, 9.19, 40.04], [5.54, 0.66, 37.81], [6.6, 9.5, 35.65], [5.04, 9.18, 33.54]], "relaxed_positions_A": [[1.29, 0.06, 6.83], [1.29, 4.97, 6.83], [0.22, 7.54, 8.26], [3.93, 2.52, 7.9], [3.38, 0.05, 8.12], [3.38, 4.97, 8.12], [3.5, 7.54, 8.14], [0.12, 2.51, 8.37], [5.57, 9.89, 9.57], [5.58, 5.19, 9.57], [2.04, 0.25, 10.18], [2.04, 4.78, 10.18], [3.63, 7.54, 11.53], [6.74, 2.51, 11.66], [7.11, 0.01, 11.68], [7.11, 5.01, 11.68], [0.33, 7.54, 11.65], [3.57, 2.52, 11.84], [5.16, 9.77, 13.25], [5.16, 5.32, 13.25], [1.6, 0.29, 13.61], [1.6, 4.74, 13.61], [7.1, 7.54, 15.09], [3.96, 2.51, 15.16], [3.56, 0.0, 15.21], [3.56, 5.03, 15.21], [3.16, 7.54, 15.25], [0.02, 2.51, 15.32], [5.52, 9.77, 16.81], [5.52, 5.32, 16.81], [1.96, 0.29, 17.16], [1.96, 4.74, 17.16], [3.58, 7.54, 18.64], [6.72, 2.51, 18.72], [0.0, 0.0, 18.76], [0.0, 5.03, 18.76], [0.4, 7.54, 18.8], [3.54, 2.51, 18.88], [5.16, 9.77, 20.36], [5.16, 5.32, 20.36], [1.6, 0.29, 20.71], [1.6, 4.74, 20.71], [7.1, 7.54, 22.2], [3.96, 2.51, 22.27], [3.56, 0.0, 22.31], [3.56, 5.03, 22.31], [3.16, 7.54, 22.36], [0.02, 2.51, 22.43], [5.52, 9.77, 23.91], [5.52, 5.32, 23.91], [1.96, 0.29, 24.27], [1.96, 4.74, 24.27], [3.57, 7.54, 25.62], [6.8, 2.52, 25.74], [0.02, 0.03, 25.88], [7.13, 5.01, 25.86], [0.39, 7.53, 25.79], [3.57, 2.49, 25.96], [5.07, 9.66, 27.46], [5.13, 5.34, 27.42], [1.79, 0.11, 27.81], [1.87, 5.08, 28.06], [7.09, 7.6, 28.94], [3.41, 2.51, 30.45], [3.66, 0.08, 29.47], [3.84, 4.69, 29.36], [2.49, 8.26, 30.75], [0.25, 2.54, 31.65], [5.81, 9.77, 30.82], [5.61, 5.48, 30.83], [0.45, 2.45, 44.38], [1.5, 1.25, 42.24], [7.08, 0.95, 40.05], [0.38, 2.49, 37.84], [1.41, 1.29, 35.64], [6.99, 0.98, 33.44], [2.39, 4.28, 44.38], [3.44, 3.07, 42.24], [1.9, 2.78, 40.05], [2.31, 4.31, 37.85], [3.37, 3.11, 35.66], [1.86, 2.81, 33.4], [4.98, 3.37, 44.38], [6.03, 2.16, 42.24], [4.49, 1.86, 40.05], [4.91, 3.4, 37.86], [5.95, 2.19, 35.65], [4.38, 1.89, 33.49], [1.74, 7.02, 44.38], [2.79, 5.82, 42.24], [1.25, 5.52, 40.05], [1.67, 7.06, 37.86], [2.72, 5.82, 35.67], [1.17, 5.6, 33.51], [4.33, 6.11, 44.38], [5.38, 4.9, 42.24], [3.84, 4.61, 40.05], [4.24, 6.14, 37.87], [5.3, 4.93, 35.67], [3.75, 4.66, 33.5], [6.92, 5.2, 44.38], [0.85, 3.99, 42.24], [6.43, 3.69, 40.05], [6.85, 5.23, 37.85], [0.76, 4.0, 35.62], [6.34, 3.73, 33.42], [1.09, 9.77, 44.38], [2.14, 8.56, 42.24], [0.61, 8.26, 40.05], [1.02, 9.81, 37.86], [2.05, 8.61, 35.64], [0.51, 8.29, 33.49], [3.68, 8.85, 44.38], [4.73, 7.65, 42.24], [3.2, 7.35, 40.05], [3.6, 8.9, 37.86], [4.64, 7.69, 35.72], [3.14, 7.34, 33.53], [6.27, 7.94, 44.38], [0.2, 6.73, 42.24], [5.79, 6.44, 40.05], [6.2, 7.96, 37.87], [0.13, 6.76, 35.67], [5.69, 6.53, 33.57], [3.04, 1.54, 44.38], [4.09, 0.33, 42.24], [2.55, 0.04, 40.05], [2.96, 1.58, 37.85], [4.0, 0.38, 35.66], [2.48, 0.06, 33.48], [5.62, 0.62, 44.38], [6.68, 9.47, 42.24], [5.14, 9.18, 40.05], [5.55, 0.67, 37.85], [6.6, 9.5, 35.67], [5.03, 9.19, 33.56]], "largest_force_eV_per_A": 0.05}, "notes_on_the_results": {"warnings": ["The Fermi level has reached r²SCAN's own valence band, whose carriers hold it back, so the barriers are less sure. The edges are read just behind the relaxed atoms.", "A negative barrier's size isn't reliable, since the edges were corrected after the charge had settled, and the k-mesh misses the band's extremum. It means that there is little or no barrier, and that the other is about the gap.", "The joined cell has rearranged, moving an atom of Si in Sr₃SiO by 2.1 Å, and another search could end elsewhere.", "The crystals have begun to react or mix, and the values include that. These atoms have lost at least half of their shortest bonds to their own crystal, and are bonded to the other: 1 Sr of Sr₃SiO (from O to Ir)."]}, "run_times": ["structure search with the learned potential PET-MAD and D3 (136 atoms): 276 s on 16 vCPUs (AMD EPYC).", "r²SCAN+rVV10 potentials and edges of a bulk crystal in our DFT code (20 atoms): 8 s on 16 vCPUs (AMD EPYC).", "HSE06 band edges of a bulk crystal in our DFT code (20 atoms): 11 s on 60 vCPUs (AMD EPYC).", "r²SCAN+rVV10 relaxation of a slab in our DFT code, 3 runs (66 to 136 atoms): 54 to 413 s each on 16 vCPUs (AMD EPYC, Intel Xeon).", "r²SCAN+rVV10 single point of a slab in our DFT code (136 atoms): 523 s on 60 vCPUs (Intel Xeon).", "r²SCAN+rVV10 single point of a slab in our DFT code, 2 runs (66 to 70 atoms): 31 to 217 s each on 16 vCPUs (AMD EPYC, Intel Xeon)."]}